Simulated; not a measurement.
{"property": "wetting of a surface by a metal: the energies of its first pseudomorphic layers", "metal": "Ag", "substrate": "Ta(100)", "series": ["Whole layers on Ta(100), by the metal", "Whole layers of Ag, by the substrate"], "slab": "The slab was cut from the bulk crystal, and its lowest 2 atoms are held. Its cell has 10 atoms.", "method": "Plane-wave PAW DFT, with a dipole correction, a 15×15 k-mesh and 0.15 eV of Gaussian smearing, from which the energies are extrapolated to none. r²SCAN+rVV10 (cutoff 450 eV) chose the structures. PBEsol (420 eV), rev-vdW-DF2 (420 eV) and RPBE (420 eV) relaxed those again wherever they give a value, with no wider search. Each of these has its own lattice constant. In the DFT code each final energy had a search for lower electronic states with collinear spins, which doesn't try every magnetic order. There is no spin–orbit, zero-point or thermal term, and no vibrations were calculated. The free atom is in each method's lowest state, which needn't be the real atom's.", "search": "Each layer has one atom in the face's smallest cell. It was relaxed from each deep hollow of the best stack so far. Each method then relaxed the best again from a shifted start with no symmetry, while the other places may be saddles. The buried layer began as the first, with its atom and the substrate's top one swapped. The face's smallest cell allows nothing with a longer period, such as a slightly denser or looser layer, a dislocation, a ripple, or an alloy or antiferromagnetic order within a layer, any of which could lie lower. The clean face is unreconstructed too, which favours wetting where the real one reconstructs.", "definitions": "A layer's energy is the best stack's with it less the best without it, for each atom, over the unstrained bulk metal. If the first is negative, a whole layer is lower than large islands on this bare surface, so the metal wets it in equilibrium. If it's positive, this pseudomorphic layer alone doesn't wet.", "known_errors": "This method missed our own mark against measurements. In r²SCAN+rVV10 the first layer's sign gave the observed growth in 29 of 35 pairs, and wrongly said 'wets' in 1 and 'does not wet' in 5, while guessing that metals alone are wetted gets 29. Most of the latter misses are cobalt's. Real growth needn't be in equilibrium, and no nitride or carbide was among those pairs. On twelve of their own faces, metals' layers, which should be zero, were within 0.04 eV of it (about 1% of their cohesive energies). The smallest cell can hold a layer that isn't stable. Growing a stack layer by layer can miss a lower one. ", "layers'_energies_over_the_bulk_metal_eV": {"layer 1": {"r²SCAN+rVV10": -0.42, "PBEsol": -0.5, "rev-vdW-DF2": -0.51, "RPBE": -0.55}, "layer 2": {"r²SCAN+rVV10": -0.18, "PBEsol": -0.17, "rev-vdW-DF2": -0.16, "RPBE": -0.16}, "layer 3": {"r²SCAN+rVV10": 0.06, "PBEsol": 0.07, "rev-vdW-DF2": 0.06, "RPBE": 0.05}}, "agreement_on_the_sign": {"layer 1": "all 4 methods agree", "layer 2": "all 4 methods agree", "layer 3": "all 4 methods agree"}, "first_layer's_change_of_the_surface_energy_J_per_m2": {"r²SCAN+rVV10": -0.62, "PBEsol": -0.74, "rev-vdW-DF2": -0.75, "RPBE": -0.79}, "first_layer's_binding_against_free_atoms_eV": {"r²SCAN+rVV10": 3.59, "PBEsol": 3.58, "rev-vdW-DF2": 3.27, "RPBE": 2.57}, "first_layer_buried_under_the_substrate's_top_layer_over_lying_on_it_eV": {"r²SCAN+rVV10": 2.29, "PBEsol": 2.23, "rev-vdW-DF2": 2.26, "RPBE": 2.38}, "free_atom's_unpaired_electrons": {"r²SCAN+rVV10": 1.0, "PBEsol": 1.0, "rev-vdW-DF2": 1.0, "RPBE": 1.0}, "bulk_metal_cohesive_energy_eV": {"r²SCAN+rVV10": 3.17, "PBEsol": 3.09, "rev-vdW-DF2": 2.77, "RPBE": 2.02}, "in_r²SCAN+rVV10": {"surface_cell_ang": [[3.294, 0.0], [0.0, 3.294]], "bulk_metal": "fcc, with a = 4.077 Å", "principal_strains_of_the_layers_percent": {"against its own fcc (100)": [14.3, 14.3], "against bcc (100) at the same volume per atom": [1.8, 1.8]}, "clean_slab": {"work_function_eV": 3.91}, "with 1 layer": {"neighbours_beneath_from_the_first_layer_up": ["4 Ta at 2.90 Å and 1 Ta at 3.25 Å, and straight above Ta at a depth of 3.25 Å"], "bader_charges_from_the_first_layer_up_e": [-0.47], "Hirshfeld_moments_from_the_first_layer_up_muB": [0.0], "top_layer's_d_band_centre_within_-10_to_8_eV_of_the_Fermi_level_eV": -4.69, "work_function_eV": 4.39, "atoms_ang": ["Ta 0.000 0.000 2.000", "Ta 1.647 1.647 3.647", "Ta 0.000 0.000 5.258", "Ta 1.647 1.647 6.945", "Ta 0.000 0.000 8.590", "Ta 1.647 1.647 10.233", "Ta 0.000 0.000 11.878", "Ta 1.647 1.647 13.573", "Ta 0.000 0.000 15.198", "Ta 1.647 1.647 16.719", "Ag 3.294 3.294 18.448"]}, "with 2 layers": {"neighbours_beneath_from_the_first_layer_up": ["4 Ta at 2.89 Å and 1 Ta at 3.22 Å, and straight above Ta at a depth of 3.22 Å", "4 Ag at 2.77 Å and 1 Ta at 3.21 Å, and straight above Ta at a depth of 3.21 Å"], "bader_charges_from_the_first_layer_up_e": [-0.44, -0.08], "Hirshfeld_moments_from_the_first_layer_up_muB": [0.0, 0.0], "top_layer's_d_band_centre_within_-10_to_8_eV_of_the_Fermi_level_eV": -4.41, "work_function_eV": 3.86, "atoms_ang": ["Ta 0.000 0.000 2.000", "Ta 1.647 1.647 3.647", "Ta 0.000 0.000 5.256", "Ta 1.647 1.647 6.943", "Ta 0.000 0.000 8.591", "Ta 1.647 1.647 10.232", "Ta 0.000 0.000 11.874", "Ta 1.647 1.647 13.574", "Ta 0.000 0.000 15.200", "Ta 1.647 1.647 16.717", "Ag 3.294 3.294 18.422", "Ag 4.941 4.941 19.930"]}, "with 3 layers": {"neighbours_beneath_from_the_first_layer_up": ["4 Ta at 2.88 Å and 1 Ta at 3.23 Å, and straight above Ta at a depth of 3.23 Å", "4 Ag at 2.81 Å and 1 Ta at 3.27 Å, and straight above Ta at a depth of 3.27 Å", "4 Ag at 2.79 Å and 1 Ag at 3.12 Å, and straight above Ag at a depth of 3.12 Å"], "bader_charges_from_the_first_layer_up_e": [-0.44, -0.06, -0.02], "Hirshfeld_moments_from_the_first_layer_up_muB": [0.0, 0.0, 0.0], "top_layer's_d_band_centre_within_-10_to_8_eV_of_the_Fermi_level_eV": -4.12, "work_function_eV": 4.26, "atoms_ang": ["Ta 0.000 0.000 2.000", "Ta 1.647 1.647 3.647", "Ta 0.000 0.000 5.258", "Ta 1.647 1.647 6.946", "Ta 0.000 0.000 8.596", "Ta 1.647 1.647 10.236", "Ta 0.000 0.000 11.878", "Ta 1.647 1.647 13.570", "Ta 0.000 0.000 15.192", "Ta 1.647 1.647 16.730", "Ag 3.294 3.294 18.418", "Ag 4.941 4.941 19.998", "Ag 6.588 6.588 21.540"]}, "with the buried layer": {"top_atoms_ang": ["Ta 1.647 1.647 13.516", "Ta 0.000 0.000 15.080", "Ag 1.647 1.647 16.728", "Ta 3.294 3.294 18.315"]}}, "run_times": ["r²SCAN+rVV10 relaxation of a bulk metal in the DFT code, 2 runs (1 atoms): 8 to 12 s each on 8 vCPUs (AMD EPYC).", "r²SCAN+rVV10 relaxation of a clean slab (10 atoms): 170 s on 16 vCPUs (AMD EPYC).", "r²SCAN+rVV10 relaxation of whole layers, with the search for lower states, in the DFT code, 4 runs (11 to 13 atoms): 192 to 794 s each on 8 vCPUs (AMD EPYC).", "r²SCAN+rVV10 relaxation of whole layers from a shifted start, with no symmetry, in the DFT code, 8 runs (11 to 13 atoms): 79 to 192 s each on 8 vCPUs (AMD EPYC).", "PBEsol relaxation of a bulk metal in the DFT code, 2 runs (1 atoms): 8 s each on 8 vCPUs (AMD EPYC).", "PBEsol relaxation of a clean slab (10 atoms): 13 s on 16 vCPUs (AMD EPYC).", "PBEsol relaxation of whole layers, with the search for lower states, in the DFT code, 4 runs (11 to 13 atoms): 110 to 319 s each on 8 vCPUs (AMD EPYC).", "PBEsol relaxation of whole layers from a shifted start, with no symmetry, in the DFT code, 4 runs (11 to 13 atoms): 60 to 73 s each on 8 vCPUs (AMD EPYC).", "rev-vdW-DF2 relaxation of a bulk metal in the DFT code, 2 runs (1 atoms): 6 to 11 s each on 8 vCPUs (AMD EPYC).", "rev-vdW-DF2 relaxation of a clean slab (10 atoms): 19 s on 16 vCPUs (AMD EPYC).", "rev-vdW-DF2 relaxation of whole layers, with the search for lower states, in the DFT code, 4 runs (11 to 13 atoms): 113 to 256 s each on 8 vCPUs (AMD EPYC).", "rev-vdW-DF2 relaxation of whole layers from a shifted start, with no symmetry, in the DFT code, 4 runs (11 to 13 atoms): 54 to 169 s each on 8 vCPUs (AMD EPYC).", "RPBE relaxation of a bulk metal in the DFT code, 2 runs (1 atoms): 8 to 9 s each on 8 vCPUs (AMD EPYC).", "RPBE relaxation of a clean slab (10 atoms): 15 s on 16 vCPUs (AMD EPYC).", "RPBE relaxation of whole layers, with the search for lower states, in the DFT code, 4 runs (11 to 13 atoms): 97 to 155 s each on 8 vCPUs (AMD EPYC).", "RPBE relaxation of whole layers from a shifted start, with no symmetry, in the DFT code, 4 runs (11 to 13 atoms): 52 to 149 s each on 8 vCPUs (AMD EPYC).", "r²SCAN+rVV10 single point of a clean slab, with the search for lower states, in the DFT code (10 atoms): 134 s on 16 vCPUs (AMD EPYC).", "r²SCAN+rVV10 states of a free atom in the DFT code (1 atoms): 28 s on 8 vCPUs (AMD EPYC).", "PBEsol single point of a clean slab, with the search for lower states, in the DFT code (10 atoms): 64 s on 16 vCPUs (AMD EPYC).", "PBEsol states of a free atom in the DFT code (1 atoms): 9 s on 8 vCPUs (AMD EPYC).", "rev-vdW-DF2 single point of a clean slab, with the search for lower states, in the DFT code (10 atoms): 68 s on 16 vCPUs (AMD EPYC).", "rev-vdW-DF2 states of a free atom in the DFT code (1 atoms): 23 s on 8 vCPUs (AMD EPYC).", "RPBE single point of a clean slab, with the search for lower states, in the DFT code (10 atoms): 77 s on 16 vCPUs (AMD EPYC).", "RPBE states of a free atom in the DFT code (1 atoms): 10 s on 8 vCPUs (AMD EPYC)."]}